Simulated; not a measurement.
{"property": "local vibrational modes of a defect", "host": "α-Al₂O₃", "formula": "Al2O3", "defect": "P on a site of Al", "symbol": "P_Al", "charge": "-1", "space_group_of_the_host": "R-3c", "series": ["Local modes of an atom on a site of Al in α-Al₂O₃", "Local modes of P_Al in α-Al₂O₃, by charge", "Local modes of P_Al(-1) across hosts"], "method": "Every value is calculated by DFT, and not measured, in the plane-wave PAW program VASP 6.6.1, and is in the meta-GGA r²SCAN unless it's under another method's name. The cell has 80 sites, on the lattice of r²SCAN in our DFT code, with one mean-value k-point, a cutoff of 500 eV and the PAW files Al, O_GW_new and P_GW. Its charge has a uniform background, and its forces no correction for that. Each run began with a rough one in PBEsol, from neutral atoms, whose mismatch in charge can set off a BRMIX warning there. The form and spin that it starts from were the lowest at this charge in HSE06, in a search of many sites, shapes and spins in our DFT code, in which this charge is stable for some Fermi levels. That leaves out states whose carrier spreads into the host's bands. Such a search misses a lower form in about 4% of cases. r²SCAN relaxed that start, and moved the light atom (P#1) by ±0.02 Å along three axes. The other force constants began as the perfect supercell's in r²SCAN, with guessed springs for new bonds. Those that a local mode needs were then calculated, by further moves along it, until at least 95% of it lay along calculated moves. That analysis is by our own code. To compare methods, the screened hybrid HSE06 and the GGAs PBEsol and RPBE were each set to relax the defect in that cell, and to move one light atom there along its stiffest axis. All keep that one lattice. Each method's own would change its values. There is no dispersion term, spin–orbit coupling, temperature or zero-point expansion of the lattice.", "lab_check": "For modes of heavier atoms, r²SCAN passed a check against 45 measured lines in semiconductors, with none in an oxide. It found no mode for one. Its harmonic values of the rest were 2.0% off on average and 9% at worst, and its changes between defects in one host were 8% off, with the right sign in 269 of the 270 that were over 3%. HSE06 was about 2% off, and PBEsol and RPBE 3 to 4% too low. Over both H and heavier atoms, 45 isotope shifts were 4.6% off. Most of the measured lines were read in abstracts, reviews and tables, and no mode in a gap of the host's bands was among them.", "known_error": "In 95 defects in oxides, nitrides and other crystals with wide gaps, a cell of about twice this size changed local modes by 0.5% on average and 2.6% at most, but for one that relaxed otherwise. A 2×2×2 k-mesh changed those of about 120 defects by 0.2% on average and 3% at most. Harder PAW files at 950 eV changed 115 defects' modes by 0.5% on average and 7% at most. Moving every atom changed three defects' by at most 0.2%. A mode near a band's edge can count as local in one cell and not in another, and one can be missed if it's weakly localised, above all in a gap, or if it lies mostly on a displaced neighbour. Under 1,000 cm⁻¹ HSE06's values, which come from its forces, are now and then rough. ", "definitions": "A local mode here lies outside the perfect crystal's phonon bands (over 1% above their top, or in a gap and 2.5% clear of them), and has at least 30% of its kinetic energy on the light atoms and their neighbours. The defect's other atoms may have modes of their own, which are given apart, and only where they were calculated and lie over 2% above the bands. The point group is that of the atoms within about 3 Å of the defect, to 0.05 Å. Modes that it makes degenerate are given as one, at their mean, since the cell's shape and its k-points can split them, and can lower the point group too. Wavenumbers are harmonic unless they're called anharmonic, and are for each element's commonest isotope. Whether a mode shows in infrared absorption or Raman scattering isn't calculated. A light atom's force constants and own wavenumbers are with every other atom held, along its three principal axes, and aren't lines of a spectrum. Its quartiles are those of the wavenumbers among which its kinetic energy along that axis is shared once all atoms move. Inside the host's bands these are rough, since they rest mostly on the perfect crystal's force constants, and are no sharp lines. A small v is a vacancy.", "notes": ["In the search this charge was stable over less than 0.15 eV of Fermi levels in HSE06, so it may not occur in equilibrium."], "structure_in_r²SCAN": {"shape": "One P lies 0.62 Å from a 6-fold site of Al, with 3 O at 1.89 to 1.90 Å.", "point_group": "C3", "atoms_Å": {"P#1": "0.000 0.000 0.000", "O#2": "1.033 -1.568 0.254", "O#3": "-1.875 -0.106 0.255", "O#4": "0.844 1.683 0.255"}, "largest_force_left_eV/Å": 0.008}, "electrons_in_r²SCAN": {"net_spin_μB": 1, "moments_in_the_atoms'_spheres_μB": {"P#1": 0.47}, "least_gap_within_one_spin_at_the_k_point_eV": 2.97, "energies_of_other_net_spins_above_it_unrelaxed_eV": {"3 μB": 3.35}}, "top_of_the_host's_phonon_bands_in_r²SCAN": "877 cm⁻¹, from the force constants of a perfect cell of 190 sites. Those lack the long-range field of the longest longitudinal optical waves, which may lie higher, or in a gap. Without that field a gap among the optical bands can also close, and a mode in it then isn't listed.", "local_modes": "In r²SCAN none was found about P#1, whose motion is shared among the host's own modes, or only weakly localised.", "light_atoms_in_r²SCAN": [{"atom": "P#1", "neighbours_Å": {"O#2": 1.895, "O#3": 1.895, "O#4": 1.9}, "principal_axes": [{"axis": "0.40 -0.92 0.01", "force_constant_eV/Å²": 12.4, "own_wavenumber_cm⁻¹": 330, "quartiles_cm⁻¹": [200, 230, 370]}, {"axis": "-0.92 -0.40 0.00", "force_constant_eV/Å²": 12.4, "own_wavenumber_cm⁻¹": 330, "quartiles_cm⁻¹": [200, 230, 360]}, {"axis": "0.00 0.01 1.00", "force_constant_eV/Å²": 9.21, "own_wavenumber_cm⁻¹": 284, "quartiles_cm⁻¹": [220, 220, 270]}]}], "own_wavenumber_of_P#1_along_its_stiffest_axis": {"by_method_cm⁻¹": {"r²SCAN": 330, "HSE06": 332, "PBEsol": 332, "RPBE": 336}, "methods'_range_as_%_of_their_mean": 1.6}, "bonds_by_method_Å": {"mean from P#1 to O#2, O#3 and O#4": {"r²SCAN": 1.897, "HSE06": 1.888, "PBEsol": 1.903, "RPBE": 1.901}}, "host_crystal": {"primitive_cell_Å": ["-4.7596 0.0000 0.0000", "2.3798 -4.1219 0.0000", "-2.3798 1.3740 4.3321"], "supercell_matrices": {"80 sites": [[-2, -2, 0], [-2, 0, 0], [0, 0, -2]]}}, "run_times": ["r²SCAN relaxation, force constants and local modes, in VASP, in the small cell (80 atoms): 1,914 s on 16 vCPUs (AMD EPYC).", "HSE06 relaxation and displacements, in VASP, in the small cell (80 atoms): 1,270 s on 32 vCPUs (AMD EPYC).", "PBEsol relaxation and displacements, in VASP, in the small cell (80 atoms): 522 s on 16 vCPUs (AMD EPYC).", "RPBE relaxation and displacements, in VASP, in the small cell (80 atoms): 298 s on 16 vCPUs (Intel Xeon).", "r²SCAN single point at another spin, in VASP, in the small cell (80 atoms): 245 s on 16 vCPUs (AMD EPYC)."]}